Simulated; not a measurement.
{"series": "Wet etching by HF₂⁻ with NH₄⁺, with 3 further water molecules: Si–Si bonds of a centre with OH in cages cut from silicon", "what_changes": "the site", "about": "These values are gathered from the members' own records, and the series may have further members that aren't given here. A pair of members is compared in the methods that have both. The methods disagree on it if two put it in opposite orders, each by more than any stated margin, and it's otherwise too close to tell if one is within that margin. Signs are counted likewise. A percentage is null where the mean size is within the margin. Agreement between methods doesn't show that they're right.", "quantities": [{"quantity": "the free-energy barrier at 25 °C, in kJ/mol, as the largest rise from the separate reactants, their complex or an intermediate", "methods_and_checks": ["Each cluster is a free molecule, whose name gives the bond that breaks after a dash, or as atoms 1 and 2 of its SMILES, and one step's rate isn't a film's etch rate. The functionals' values are def2-TZVPD single points by PySCF 2.15.1, in SMD water unless another continuum is named, on B3LYP-D4's structures, which a learned potential proposed, and with B3LYP-D4's vibrations. Any CCSD(T) is Psi4 1.11's DLPNO, with MP2's correction to the basis limit and ωB97M-V's solvation. The separate reactants are the cluster alone, and the etchant with its waters, each at 1 mol/L but for water, which is pure. Every method's barrier is along the path whose top is the lowest found by ωB97M-V, though it may start from a minimum beside that path, and every method's highest free energy is on that same path, which needn't be the lowest by the other methods. These calculations missed their check against measurements. ωB97M-V's barriers are 13 kJ/mol (17%) off on average for molecules in water, and order 49 of 53 clearly different pairs rightly, but its differences are about as far off as the measured ones are large. Against films' etch rates it's 27 kJ/mol (30%) off for Si, Ge and their compounds, and 44 (54%) too low for metals' oxides. It orders only 24 of 35 clear pairs of films rightly, and wrongly makes nitride faster than silica in dilute HF, and Ge slower than Si in H₂O₂.", "The etchant's parts start together, and the cost of bringing them together from a dilute bath is left out."], "members": [{"member": "Si(OH)–Si at a corner of a ten-atom cage cut from silicon and capped with H, as on a (111) face", "note": "Associative. Its zero leaves out the coming together of HF₂⁻ and NH₄⁺ from a dilute bath, whose free energy is +11 kJ/mol by ωB97M-V at 1 mol/L, from three waters round each.", "ωB97M-V": 75.5, "PBE0-D3(BJ)": 76.1, "r²SCAN-D4": 72.3, "LC-ωPBE-D3(BJ)": 95.0, "ωB97M-V in C-PCM": 77.6}, {"member": "Si(OH)₂–Si on an edge of a ten-atom cage cut from silicon and capped with H, as on a (100) face", "note": "Associative. Its zero leaves out the coming together of HF₂⁻ and NH₄⁺ from a dilute bath, whose free energy is +11 kJ/mol by ωB97M-V at 1 mol/L, from three waters round each.", "ωB97M-V": 48.4, "PBE0-D3(BJ)": 55.0, "r²SCAN-D4": 48.4, "LC-ωPBE-D3(BJ)": 60.3, "ωB97M-V in C-PCM": 57.8}], "agreement": {"margin": 4.0, "all methods": {"on_each_member's_sign": {"agree": 2, "disagree": 0}, "on_each_pair's_order": {"agree": 1, "disagree": 0}}, "PBE0-D3(BJ) against ωB97M-V": {"on_each_member's_sign": {"agree": 2, "disagree": 0}, "on_each_pair's_order": {"agree": 1, "disagree": 0}, "mean_difference": 3.6, "mean_absolute_difference_as_percent_of_the_mean_size": 5.8, "mean_absolute_difference_in_changes_between_members_as_percent_of_their_mean_size": 22.1}, "r²SCAN-D4 against ωB97M-V": {"on_each_member's_sign": {"agree": 2, "disagree": 0}, "on_each_pair's_order": {"agree": 1, "disagree": 0}, "mean_difference": -1.6, "mean_absolute_difference_as_percent_of_the_mean_size": 2.6, "mean_absolute_difference_in_changes_between_members_as_percent_of_their_mean_size": 11.8}, "LC-ωPBE-D3(BJ) against ωB97M-V": {"on_each_member's_sign": {"agree": 2, "disagree": 0}, "on_each_pair's_order": {"agree": 1, "disagree": 0}, "mean_difference": 15.7, "mean_absolute_difference_as_percent_of_the_mean_size": 25.3, "mean_absolute_difference_in_changes_between_members_as_percent_of_their_mean_size": 28.0}, "ωB97M-V in C-PCM against ωB97M-V": {"on_each_member's_sign": {"agree": 2, "disagree": 0}, "on_each_pair's_order": {"agree": 1, "disagree": 0}, "mean_difference": 5.75, "mean_absolute_difference_as_percent_of_the_mean_size": 9.3, "mean_absolute_difference_in_changes_between_members_as_percent_of_their_mean_size": 26.9}}}, {"quantity": "the path's highest free energy above the separate reactants at 25 °C, in kJ/mol", "methods_and_checks": ["Each cluster is a free molecule, whose name gives the bond that breaks after a dash, or as atoms 1 and 2 of its SMILES, and one step's rate isn't a film's etch rate. The functionals' values are def2-TZVPD single points by PySCF 2.15.1, in SMD water unless another continuum is named, on B3LYP-D4's structures, which a learned potential proposed, and with B3LYP-D4's vibrations. Any CCSD(T) is Psi4 1.11's DLPNO, with MP2's correction to the basis limit and ωB97M-V's solvation. The separate reactants are the cluster alone, and the etchant with its waters, each at 1 mol/L but for water, which is pure. Every method's barrier is along the path whose top is the lowest found by ωB97M-V, though it may start from a minimum beside that path, and every method's highest free energy is on that same path, which needn't be the lowest by the other methods. These calculations missed their check against measurements. ωB97M-V's barriers are 13 kJ/mol (17%) off on average for molecules in water, and order 49 of 53 clearly different pairs rightly, but its differences are about as far off as the measured ones are large. Against films' etch rates it's 27 kJ/mol (30%) off for Si, Ge and their compounds, and 44 (54%) too low for metals' oxides. It orders only 24 of 35 clear pairs of films rightly, and wrongly makes nitride faster than silica in dilute HF, and Ge slower than Si in H₂O₂.", "The etchant's parts start together, and the cost of bringing them together from a dilute bath is left out."], "members": [{"member": "Si(OH)–Si at a corner of a ten-atom cage cut from silicon and capped with H, as on a (111) face", "ωB97M-V": 75.5, "PBE0-D3(BJ)": 76.1, "r²SCAN-D4": 72.3, "LC-ωPBE-D3(BJ)": 95.0, "ωB97M-V in C-PCM": 77.6}, {"member": "Si(OH)₂–Si on an edge of a ten-atom cage cut from silicon and capped with H, as on a (100) face", "ωB97M-V": 48.4, "PBE0-D3(BJ)": 55.0, "r²SCAN-D4": 48.4, "LC-ωPBE-D3(BJ)": 60.3, "ωB97M-V in C-PCM": 57.8}], "agreement": {"margin": 4.0, "all methods": {"on_each_member's_sign": {"agree": 2, "disagree": 0}, "on_each_pair's_order": {"agree": 1, "disagree": 0}}, "PBE0-D3(BJ) against ωB97M-V": {"on_each_member's_sign": {"agree": 2, "disagree": 0}, "on_each_pair's_order": {"agree": 1, "disagree": 0}, "mean_difference": 3.6, "mean_absolute_difference_as_percent_of_the_mean_size": 5.8, "mean_absolute_difference_in_changes_between_members_as_percent_of_their_mean_size": 22.1}, "r²SCAN-D4 against ωB97M-V": {"on_each_member's_sign": {"agree": 2, "disagree": 0}, "on_each_pair's_order": {"agree": 1, "disagree": 0}, "mean_difference": -1.6, "mean_absolute_difference_as_percent_of_the_mean_size": 2.6, "mean_absolute_difference_in_changes_between_members_as_percent_of_their_mean_size": 11.8}, "LC-ωPBE-D3(BJ) against ωB97M-V": {"on_each_member's_sign": {"agree": 2, "disagree": 0}, "on_each_pair's_order": {"agree": 1, "disagree": 0}, "mean_difference": 15.7, "mean_absolute_difference_as_percent_of_the_mean_size": 25.3, "mean_absolute_difference_in_changes_between_members_as_percent_of_their_mean_size": 28.0}, "ωB97M-V in C-PCM against ωB97M-V": {"on_each_member's_sign": {"agree": 2, "disagree": 0}, "on_each_pair's_order": {"agree": 1, "disagree": 0}, "mean_difference": 5.75, "mean_absolute_difference_as_percent_of_the_mean_size": 9.3, "mean_absolute_difference_in_changes_between_members_as_percent_of_their_mean_size": 26.9}}}]}